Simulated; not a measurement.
{"series": "Wet etching of Si(OH)₂F–OSiH₃ by H₃PO₄", "what_changes": "the number of explicit waters", "about": "These values are gathered from the members' own records, and the series may have further members that aren't given here. A pair of members is compared in the methods that have both. The methods disagree on it if two put it in opposite orders, each by more than any stated margin, and it's otherwise too close to tell if one is within that margin. Signs are counted likewise. A percentage is null where the mean size is within the margin. Agreement between methods doesn't show that they're right.", "quantities": [{"quantity": "the free-energy barrier at 25 °C, in kJ/mol, as the largest rise from the separate reactants, their complex or an intermediate", "methods_and_checks": ["Each cluster is a free molecule, whose name gives the bond that breaks after a dash, or as atoms 1 and 2 of its SMILES, and one step's rate isn't a film's etch rate. The functionals' values are def2-TZVPD single points by PySCF 2.15.1, in SMD water unless another continuum is named, on B3LYP-D4's structures, which a learned potential proposed, and with B3LYP-D4's vibrations. Any CCSD(T) is Psi4 1.11's DLPNO, with MP2's correction to the basis limit and ωB97M-V's solvation. The separate reactants are the cluster alone, and the etchant with its waters, each at 1 mol/L but for water, which is pure. Every method's barrier is along the path whose top is the lowest found by ωB97M-V, though it may start from a minimum beside that path, and every method's highest free energy is on that same path, which needn't be the lowest by the other methods. These calculations missed their check against measurements. ωB97M-V's barriers are 13 kJ/mol (17%) off on average for molecules in water, and order 49 of 53 clearly different pairs rightly, but its differences are about as far off as the measured ones are large. Against films' etch rates it's 27 kJ/mol (30%) off for Si, Ge and their compounds, and 44 (54%) too low for metals' oxides. It orders only 24 of 35 clear pairs of films rightly, and wrongly makes nitride faster than silica in dilute HF, and Ge slower than Si in H₂O₂."], "members": [{"member": "no further water molecules", "note": "Associative.", "ωB97M-V": 59.8, "PBE0-D3(BJ)": 56.4, "r²SCAN-D4": 54.4, "LC-ωPBE-D3(BJ)": 55.7, "CCSD(T)": 67.4, "ωB97M-V in C-PCM": 58.0}, {"member": "1 further water molecule", "note": "Associative.", "ωB97M-V": 57.5, "PBE0-D3(BJ)": 55.4, "r²SCAN-D4": 50.1, "LC-ωPBE-D3(BJ)": 53.9, "CCSD(T)": 67.5, "ωB97M-V in C-PCM": 60.8}, {"member": "2 further water molecules", "note": "Associative.", "ωB97M-V": 59.8, "PBE0-D3(BJ)": 55.3, "r²SCAN-D4": 51.4, "LC-ωPBE-D3(BJ)": 56.4, "ωB97M-V in C-PCM": 59.6}, {"member": "3 further water molecules", "note": "Associative.", "ωB97M-V": 70.2, "PBE0-D3(BJ)": 65.3, "r²SCAN-D4": 61.5, "LC-ωPBE-D3(BJ)": 69.2, "CCSD(T)": 81.2, "ωB97M-V in C-PCM": 73.3}, {"member": "4 further water molecules", "note": "Associative.", "ωB97M-V": 63.7, "PBE0-D3(BJ)": 59.5, "r²SCAN-D4": 56.2, "LC-ωPBE-D3(BJ)": 61.5, "ωB97M-V in C-PCM": 72.4}, {"member": "6 further water molecules", "note": "Associative.", "ωB97M-V": 63.0, "PBE0-D3(BJ)": 60.8, "r²SCAN-D4": 55.9, "LC-ωPBE-D3(BJ)": 62.5, "ωB97M-V in C-PCM": 71.7}], "agreement": {"margin": 4.0, "all methods": {"on_each_member's_sign": {"agree": 6, "disagree": 0}, "on_each_pair's_order": {"agree": 5, "disagree": 0, "too_close_to_tell": 10}}, "PBE0-D3(BJ) against ωB97M-V": {"on_each_member's_sign": {"agree": 6, "disagree": 0}, "on_each_pair's_order": {"agree": 7, "disagree": 0, "too_close_to_tell": 8}, "mean_difference": -3.55, "mean_absolute_difference_as_percent_of_the_mean_size": 5.7, "mean_absolute_difference_in_changes_between_members_as_percent_of_their_mean_size": 27.7}, "r²SCAN-D4 against ωB97M-V": {"on_each_member's_sign": {"agree": 6, "disagree": 0}, "on_each_pair's_order": {"agree": 7, "disagree": 0, "too_close_to_tell": 8}, "mean_difference": -7.42, "mean_absolute_difference_as_percent_of_the_mean_size": 11.9, "mean_absolute_difference_in_changes_between_members_as_percent_of_their_mean_size": 26.1}, "LC-ωPBE-D3(BJ) against ωB97M-V": {"on_each_member's_sign": {"agree": 6, "disagree": 0}, "on_each_pair's_order": {"agree": 7, "disagree": 0, "too_close_to_tell": 8}, "mean_difference": -2.47, "mean_absolute_difference_as_percent_of_the_mean_size": 4.0, "mean_absolute_difference_in_changes_between_members_as_percent_of_their_mean_size": 34.4}, "ωB97M-V in C-PCM against ωB97M-V": {"on_each_member's_sign": {"agree": 6, "disagree": 0}, "on_each_pair's_order": {"agree": 5, "disagree": 0, "too_close_to_tell": 10}, "mean_difference": 3.63, "mean_absolute_difference_as_percent_of_the_mean_size": 6.9, "mean_absolute_difference_in_changes_between_members_as_percent_of_their_mean_size": 101.3}, "CCSD(T) against ωB97M-V": {"on_each_member's_sign": {"agree": 3, "disagree": 0}, "on_each_pair's_order": {"agree": 2, "disagree": 0, "too_close_to_tell": 1}, "mean_difference": 9.53, "mean_absolute_difference_as_percent_of_the_mean_size": 15.3, "mean_absolute_difference_in_changes_between_members_as_percent_of_their_mean_size": 26.8}}}, {"quantity": "the path's highest free energy above the separate reactants at 25 °C, in kJ/mol", "methods_and_checks": ["Each cluster is a free molecule, whose name gives the bond that breaks after a dash, or as atoms 1 and 2 of its SMILES, and one step's rate isn't a film's etch rate. The functionals' values are def2-TZVPD single points by PySCF 2.15.1, in SMD water unless another continuum is named, on B3LYP-D4's structures, which a learned potential proposed, and with B3LYP-D4's vibrations. Any CCSD(T) is Psi4 1.11's DLPNO, with MP2's correction to the basis limit and ωB97M-V's solvation. The separate reactants are the cluster alone, and the etchant with its waters, each at 1 mol/L but for water, which is pure. Every method's barrier is along the path whose top is the lowest found by ωB97M-V, though it may start from a minimum beside that path, and every method's highest free energy is on that same path, which needn't be the lowest by the other methods. These calculations missed their check against measurements. ωB97M-V's barriers are 13 kJ/mol (17%) off on average for molecules in water, and order 49 of 53 clearly different pairs rightly, but its differences are about as far off as the measured ones are large. Against films' etch rates it's 27 kJ/mol (30%) off for Si, Ge and their compounds, and 44 (54%) too low for metals' oxides. It orders only 24 of 35 clear pairs of films rightly, and wrongly makes nitride faster than silica in dilute HF, and Ge slower than Si in H₂O₂."], "members": [{"member": "no further water molecules", "ωB97M-V": 59.8, "PBE0-D3(BJ)": 56.4, "r²SCAN-D4": 54.4, "LC-ωPBE-D3(BJ)": 55.7, "CCSD(T)": 67.4, "ωB97M-V in C-PCM": 58.0}, {"member": "1 further water molecule", "ωB97M-V": 57.5, "PBE0-D3(BJ)": 55.4, "r²SCAN-D4": 50.1, "LC-ωPBE-D3(BJ)": 53.9, "CCSD(T)": 67.5, "ωB97M-V in C-PCM": 60.8}, {"member": "2 further water molecules", "ωB97M-V": 59.8, "PBE0-D3(BJ)": 55.3, "r²SCAN-D4": 51.4, "LC-ωPBE-D3(BJ)": 56.4, "ωB97M-V in C-PCM": 59.6}, {"member": "3 further water molecules", "ωB97M-V": 70.2, "PBE0-D3(BJ)": 65.3, "r²SCAN-D4": 61.5, "LC-ωPBE-D3(BJ)": 69.2, "CCSD(T)": 81.2, "ωB97M-V in C-PCM": 73.3}, {"member": "4 further water molecules", "ωB97M-V": 63.7, "PBE0-D3(BJ)": 59.5, "r²SCAN-D4": 56.2, "LC-ωPBE-D3(BJ)": 61.5, "ωB97M-V in C-PCM": 72.4}, {"member": "6 further water molecules", "ωB97M-V": 63.0, "PBE0-D3(BJ)": 60.8, "r²SCAN-D4": 55.9, "LC-ωPBE-D3(BJ)": 62.5, "ωB97M-V in C-PCM": 71.7}], "agreement": {"margin": 4.0, "all methods": {"on_each_member's_sign": {"agree": 6, "disagree": 0}, "on_each_pair's_order": {"agree": 5, "disagree": 0, "too_close_to_tell": 10}}, "PBE0-D3(BJ) against ωB97M-V": {"on_each_member's_sign": {"agree": 6, "disagree": 0}, "on_each_pair's_order": {"agree": 7, "disagree": 0, "too_close_to_tell": 8}, "mean_difference": -3.55, "mean_absolute_difference_as_percent_of_the_mean_size": 5.7, "mean_absolute_difference_in_changes_between_members_as_percent_of_their_mean_size": 27.7}, "r²SCAN-D4 against ωB97M-V": {"on_each_member's_sign": {"agree": 6, "disagree": 0}, "on_each_pair's_order": {"agree": 7, "disagree": 0, "too_close_to_tell": 8}, "mean_difference": -7.42, "mean_absolute_difference_as_percent_of_the_mean_size": 11.9, "mean_absolute_difference_in_changes_between_members_as_percent_of_their_mean_size": 26.1}, "LC-ωPBE-D3(BJ) against ωB97M-V": {"on_each_member's_sign": {"agree": 6, "disagree": 0}, "on_each_pair's_order": {"agree": 7, "disagree": 0, "too_close_to_tell": 8}, "mean_difference": -2.47, "mean_absolute_difference_as_percent_of_the_mean_size": 4.0, "mean_absolute_difference_in_changes_between_members_as_percent_of_their_mean_size": 34.4}, "ωB97M-V in C-PCM against ωB97M-V": {"on_each_member's_sign": {"agree": 6, "disagree": 0}, "on_each_pair's_order": {"agree": 5, "disagree": 0, "too_close_to_tell": 10}, "mean_difference": 3.63, "mean_absolute_difference_as_percent_of_the_mean_size": 6.9, "mean_absolute_difference_in_changes_between_members_as_percent_of_their_mean_size": 101.3}, "CCSD(T) against ωB97M-V": {"on_each_member's_sign": {"agree": 3, "disagree": 0}, "on_each_pair's_order": {"agree": 2, "disagree": 0, "too_close_to_tell": 1}, "mean_difference": 9.53, "mean_absolute_difference_as_percent_of_the_mean_size": 15.3, "mean_absolute_difference_in_changes_between_members_as_percent_of_their_mean_size": 26.8}}}]}